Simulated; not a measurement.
{"series": "Thermal ALD on RuAl(110) from Ru3(CO)12", "what_changes": "the co-reactant", "about": "These values are gathered from the members' own records, and the series may have further members that aren't given here. A pair of members is compared in the methods that have both. The methods disagree on it if two put it in opposite orders, each by more than any stated margin, and it's otherwise too close to tell if one is within that margin. Signs are counted likewise. A percentage is null where the mean size is within the margin. Agreement between methods doesn't show that they're right.", "quantities": [{"quantity": "the width of the film's window of self-limited growth up to 400 °C, in K (25 for each temperature in it)", "methods_and_checks": ["Our own mean-field simulations of thermal ALD on one face of the film, every 25 °C from 50 to 650 °C, with rate constants from plane-wave DFT: rev-vdW-DF2's structures and vibrations, and each functional's single points. Doses are 10 Pa of the precursor for 2 s and 100 Pa of each co-reactant for 10 s. optB88-vdW is close kin to rev-vdW-DF2, and RPBE has no dispersion, which can give a molecule a false barrier to landing. The model has only the film's own surface and buries free carbon only where a quantity says so, so it can miss the decomposition that ends a real window. It assumes that by-products never return, so that an uphill cycle can run, that a dose of Si or B limits itself, and that just one layer of a compound film can react in a cycle, and mixes freely. It also assumes that H and a co-reactant's own species don't crowd the precursor's, though in DFT's layers they do. Many windows rest on that, so a note gives rev-vdW-DF2's value with shared crowding where it differs. Each cycle has its own list of steps, whose choice can change a carbon-bearing precursor's growth hundreds of times, and decide whether there is any. A full layer can jam, since a step's products need their whole size in it, which can give a false lack of growth. Growth can be very sensitive to those sizes: making one residue 7% smaller cut one cycle's a hundredfold, and giving fragments that differ only in H their own sizes, in place of one, moved some onsets by over 200 K, in several functionals alike. Growth counts as the film's where it's near its composition, the precursor doesn't go on depositing with its residues, and no one foreign solid stays favoured, with over one atom a nm² of its foreign elements on the face, through all the doses (in unlimited growth, the precursor's) of the last cycle, or of most of the last ones where they swing. One usually is after some dose, so a real film may be impure. Growth doesn't count as self-limited where a longer dose of the precursor, or of a co-reactant with Al or Zn, was found to raise the deposit steeply, to several layers. All four functionals put every checked deposition from a halide, a carbonyl or RuO4 too far uphill, by about half of its enthalpy's mean size, so a lack of growth, or etching, may be false even where they agree. This model missed our pass mark against published processes (70% of each outcome right, and temperatures within 50 K, better than guessing their median and 75% in order). So did an earlier version, whose cases guided its changes. It ran at its own doses, on flat faces, and is fitted to no case, but wasn't built blind to any. Growth counted, self-limited or not, at any temperature that the paper tried, unless one foreign solid stayed favoured. The figures are rev-vdW-DF2's. Its new cases are too few for a pass. Of 6 processes that grew the metal, it grew it in 3, but all of those are just old cases with one more dose. In 6 that grew an oxide or a nitride, it grew no metal, but nothing else either. For 7 precursors, its temperatures of decomposition were a mean 219 K from the published ones (42% of the absolute temperature; +162 K with its sign), or 120 K (23%; +40 K) if their carbon can become graphite, against 85 K for guessing their median. Many of the published ones are only upper bounds, and one is disputed. On the old cases, which are no test of the changes, it grew the metal in 19 of the 24 that did (RPBE in 4, and rev-vdW-DF2 in 2 if every adsorbate crowds every other), and wrongly in 3 of the 11 that didn't. It was off by 78 K (16%; +58 K) in 18 lowest reported temperatures of growth, against 47 K for guessing, and by 267 K (50%; +255 K) in 8 of decomposition, or 126 K (24%; +37 K) with graphite, against 86 K. Temperatures outside 50 to 650 °C count as those ends, and without graphite 9 of the 15 precursors didn't decompose below 650 °C. Most of the processes that grew the metal burn the ligands of Ru, Rh or Ir, and none confirms the model's growth from a chloride, or of a silicide or an aluminide. The model also missed our pass mark on published processes for Co, Cu, Ni, Pt, W and four nitrides, with no silicide or aluminide among them. They were listed beforehand, but the model was then changed after runs on closely related cycles, and a few weren't calculated. In rev-vdW-DF2 it grew the metal in 13 of 15 that did (7 if every adsorbate crowds every other, and 4 in RPBE), though two of those were only a Cu precursor's own decomposition. The count stayed at 13 until more of nitrogen's steps were added, which made it 14, but that came after these results had been seen, so the gain is no test. It grew the metal in just 2 of 12 more that had been set aside as poorer tests. It grew a conducting nitride in 2 of 10 that did, and only from 450 °C. Of 28 that gave an oxide, another nitride or nothing, it wrongly grew the conductor in 11 (4 with that crowding), and nothing in 14. With O₂ or O₃ as the only co-reactant, all 12 processes of Co, Cu, Ni and W really gave oxides, but it gave the metal in 7. It was off by a mean 122 K (23% of the absolute temperature; +89 K with its sign) in 11 lowest reported temperatures of growth, most of all on the nitrides, against 79 K for guessing their median. In 11 temperatures of decomposition, many only bounds and none on Cu or Ni, it was off by 264 K (51%; +264 K), or 135 K (26%; +84 K) with graphite, against 66 K. Those figures count as 650 °C the 2 that didn't grow below that, and the 7 that didn't decompose (1 with graphite)."], "members": [{"member": "Al(C2H5)3", "note": "Any metal from the precursor by itself grows at this compound face's rates, though it would soon cover the face, so such growth may be false. The precursor's carbon has no sink in the model's main runs, so any that stays shuts the face, and limits the growth by assumption. A lack of deposition by the precursor alone, or a window's upper end, is therefore no sign that it's stable. In the other limit, if its carbon can also become graphite with no barrier, which may be too easy, the precursor alone first goes on depositing at 150 °C in rev-vdW-DF2. Only bare C atoms and chains become graphite, so any other fragments can jam the face, and delay that by over 100 K.", "rev-vdW-DF2": 0.0, "r²SCAN+rVV10": 0.0, "optB88-vdW": 0.0, "RPBE": 0.0}, {"member": "Al(CH3)2Cl and then H2", "note": "Any metal from the precursor by itself grows at this compound face's rates, though it would soon cover the face, so such growth may be false. The precursor's carbon has no sink in the model's main runs, so any that stays shuts the face, and limits the growth by assumption. A lack of deposition by the precursor alone, or a window's upper end, is therefore no sign that it's stable. In the other limit, if its carbon can also become graphite with no barrier, which may be too easy, the precursor alone first goes on depositing at 150 °C in rev-vdW-DF2. Only bare C atoms and chains become graphite, so any other fragments can jam the face, and delay that by over 100 K.", "rev-vdW-DF2": 0.0, "r²SCAN+rVV10": 0.0, "optB88-vdW": 0.0, "RPBE": 0.0}, {"member": "Al(CH3)3", "note": "Any metal from the precursor by itself grows at this compound face's rates, though it would soon cover the face, so such growth may be false. The precursor's carbon has no sink in the model's main runs, so any that stays shuts the face, and limits the growth by assumption. A lack of deposition by the precursor alone, or a window's upper end, is therefore no sign that it's stable. In the other limit, if its carbon can also become graphite with no barrier, which may be too easy, the precursor alone first goes on depositing at 150 °C in rev-vdW-DF2. Only bare C atoms and chains become graphite, so any other fragments can jam the face, and delay that by over 100 K. At 300 °C in optB88-vdW the cycles don't settle, but swing, and their mean is given. Such swings need the model's uniform layer, and may not be real.", "rev-vdW-DF2": 0.0, "r²SCAN+rVV10": 0.0, "optB88-vdW": 0.0, "RPBE": 0.0}, {"member": "Al(CH3)3 and then H2", "note": "Any metal from the precursor by itself grows at this compound face's rates, though it would soon cover the face, so such growth may be false. The precursor's carbon has no sink in the model's main runs, so any that stays shuts the face, and limits the growth by assumption. A lack of deposition by the precursor alone, or a window's upper end, is therefore no sign that it's stable. In the other limit, if its carbon can also become graphite with no barrier, which may be too easy, the precursor alone first goes on depositing at 150 °C in rev-vdW-DF2. Only bare C atoms and chains become graphite, so any other fragments can jam the face, and delay that by over 100 K.", "rev-vdW-DF2": 0.0, "r²SCAN+rVV10": 0.0, "optB88-vdW": 0.0, "RPBE": 0.0}, {"member": "Al(CH3CH(CH2)CH3)3", "note": "Any metal from the precursor by itself grows at this compound face's rates, though it would soon cover the face, so such growth may be false. The precursor's carbon has no sink in the model's main runs, so any that stays shuts the face, and limits the growth by assumption. A lack of deposition by the precursor alone, or a window's upper end, is therefore no sign that it's stable. In the other limit, if its carbon can also become graphite with no barrier, which may be too easy, the precursor alone first goes on depositing at 150 °C in rev-vdW-DF2. Only bare C atoms and chains become graphite, so any other fragments can jam the face, and delay that by over 100 K. Growth counts as self-limited at 200 °C in r²SCAN+rVV10, though it's unlimited at a lower temperature. Only thresholds tell the two apart, so it may still rise in step with the dose.", "rev-vdW-DF2": 0.0, "r²SCAN+rVV10": 0.0, "optB88-vdW": 0.0, "RPBE": 0.0}, {"member": "Al(N(CH3)2)3 and then H2", "note": "Any metal from the precursor by itself grows at this compound face's rates, though it would soon cover the face, so such growth may be false. The precursor's carbon has no sink in the model's main runs, so any that stays shuts the face, and limits the growth by assumption. A lack of deposition by the precursor alone, or a window's upper end, is therefore no sign that it's stable. In the other limit, if its carbon can also become graphite with no barrier, which may be too easy, the precursor alone first goes on depositing at 150 °C in rev-vdW-DF2. Only bare C atoms and chains become graphite, so any other fragments can jam the face, and delay that by over 100 K.", "rev-vdW-DF2": 0.0, "r²SCAN+rVV10": 0.0, "optB88-vdW": 0.0, "RPBE": 0.0}, {"member": "AlCl3 and then H2", "note": "Any metal from the precursor by itself grows at this compound face's rates, though it would soon cover the face, so such growth may be false. The precursor's carbon has no sink in the model's main runs, so any that stays shuts the face, and limits the growth by assumption. A lack of deposition by the precursor alone, or a window's upper end, is therefore no sign that it's stable. In the other limit, if its carbon can also become graphite with no barrier, which may be too easy, the precursor alone first goes on depositing at 150 °C in rev-vdW-DF2. Only bare C atoms and chains become graphite, so any other fragments can jam the face, and delay that by over 100 K.", "rev-vdW-DF2": 0.0, "r²SCAN+rVV10": 0.0, "optB88-vdW": 0.0, "RPBE": 0.0}, {"member": "AlH(CH3)2", "note": "Any metal from the precursor by itself grows at this compound face's rates, though it would soon cover the face, so such growth may be false. The precursor's carbon has no sink in the model's main runs, so any that stays shuts the face, and limits the growth by assumption. A lack of deposition by the precursor alone, or a window's upper end, is therefore no sign that it's stable. In the other limit, if its carbon can also become graphite with no barrier, which may be too easy, the precursor alone first goes on depositing at 150 °C in rev-vdW-DF2. Only bare C atoms and chains become graphite, so any other fragments can jam the face, and delay that by over 100 K.", "rev-vdW-DF2": 0.0, "r²SCAN+rVV10": 0.0, "optB88-vdW": 0.0, "RPBE": 0.0}, {"member": "AlH3(N(CH3)3)", "note": "Any metal from the precursor by itself grows at this compound face's rates, though it would soon cover the face, so such growth may be false. The precursor's carbon has no sink in the model's main runs, so any that stays shuts the face, and limits the growth by assumption. A lack of deposition by the precursor alone, or a window's upper end, is therefore no sign that it's stable. In the other limit, if its carbon can also become graphite with no barrier, which may be too easy, the precursor alone first goes on depositing at 150 °C in rev-vdW-DF2. Only bare C atoms and chains become graphite, so any other fragments can jam the face, and delay that by over 100 K.", "rev-vdW-DF2": 0.0, "r²SCAN+rVV10": 0.0, "optB88-vdW": 0.0, "RPBE": 0.0}], "agreement": {"margin": 25.0, "all methods but RPBE": {"on_each_member's_sign": {"agree": 0, "disagree": 0, "too_close_to_tell": 9}, "on_each_pair's_order": {"agree": 0, "disagree": 0, "too_close_to_tell": 36}}, "all methods": {"on_each_member's_sign": {"agree": 0, "disagree": 0, "too_close_to_tell": 9}, "on_each_pair's_order": {"agree": 0, "disagree": 0, "too_close_to_tell": 36}}, "r²SCAN+rVV10 against rev-vdW-DF2": {"on_each_member's_sign": {"agree": 0, "disagree": 0, "too_close_to_tell": 9}, "on_each_pair's_order": {"agree": 0, "disagree": 0, "too_close_to_tell": 36}, "mean_difference": 0.0, "mean_absolute_difference_as_percent_of_the_mean_size": null, "mean_absolute_difference_in_changes_between_members_as_percent_of_their_mean_size": null}, "optB88-vdW against rev-vdW-DF2": {"on_each_member's_sign": {"agree": 0, "disagree": 0, "too_close_to_tell": 9}, "on_each_pair's_order": {"agree": 0, "disagree": 0, "too_close_to_tell": 36}, "mean_difference": 0.0, "mean_absolute_difference_as_percent_of_the_mean_size": null, "mean_absolute_difference_in_changes_between_members_as_percent_of_their_mean_size": null}, "RPBE against rev-vdW-DF2": {"on_each_member's_sign": {"agree": 0, "disagree": 0, "too_close_to_tell": 9}, "on_each_pair's_order": {"agree": 0, "disagree": 0, "too_close_to_tell": 36}, "mean_difference": 0.0, "mean_absolute_difference_as_percent_of_the_mean_size": null, "mean_absolute_difference_in_changes_between_members_as_percent_of_their_mean_size": null}}}]}